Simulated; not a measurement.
{"film": "amorphous InGaZnO₄ (cooled at 3 K/ps)", "defect": "two H in an oxygen vacancy", "series": "Pairs of H in oxygen vacancies in amorphous InGaZnO₄ (cooled at 3 K/ps), from site to site", "method": "Plane-wave PAW DFT in our DFT code, at the one k-point (¼, ¼, ¼) and at the film's own fixed lattice. r²SCAN found the structures, with the middle of a smooth cutoff at 330 eV in the searches and then at 540 eV. HSE06, DD-PBE0 and HISS are single points at those structures, at 510 eV. DD-PBE0 has 1/ε∞ = 0.275 of exact exchange, by the film's calculated ε∞, and HISS is a double range-separated hybrid. An even number of electrons was relaxed without spin, and then tested for a lower magnetic state in r²SCAN, but in the hybrids only at saddles with a narrow gap. \"HSE06, relaxed\" is no single point, but has each structure converged again in HSE06. At each charge DFT relaxed starting structures about the site, and for a full shell that stayed there a learned potential proposed more. The lowest form at the site was taken, which needn't be the lowest in the cell. Where hops were searched, it then settled, step by step, into any lower minimum that it reaches with its electrons kept, either over less than 0.2 eV or, if that minimum is no hop away, by a way no higher than its lowest hop. Values are for the settled form unless they say otherwise. At charge 0 only forms with both H on metals were searched, and others may lie lower. At +2, which was searched less widely, the pair is H₂, or one H on metal with a hydroxyl near it. A hop moves an O or H by over 1.5 Å to another site, or changes what an H is bonded to. It keeps any trapped electrons at every minimum and saddle on its way, and in r²SCAN has a barrier back of at least 0.15 eV. Its barrier is r²SCAN's highest saddle over the start, with no zero-point energy or correction for images. Where it has several, those within 0.1 eV of that one were tested too, and some lower ones, as where its prefactor is large. Its rate adds the waiting time over any of them that lengthens the wait by a quarter or more in some method. An untested one may still be the slowest. A rate is along that one way, and counts no time in any minimum but the start. A hop's end may fall further. A single hop may be undone, so these aren't the activation energies of diffusion. Climbing-image nudged elastic bands (NEBs) ran towards the likeliest neighbouring minima. A saddle was sought at each hump, and any that converged was relaxed down both sides, until saddles, or NEBs with no hump, joined the two ends, or a few rounds had run. The lowest hops found are given, with each sort of end in turn. Rates are from harmonic transition-state theory with quantum modes and no thermal expansion, times Skodje and Truhlar's tunnelling factor for a parabolic barrier. A prefactor is one saddle's rate divided by exp(−barrier/kT), so it includes the zero-point energy, which the barrier leaves out. Every method's rate has r²SCAN's prefactor, in which any other mode within 15 cm⁻¹ of zero counts as 15. The modes are the whole cell's, at the lower cutoff. Structures and charges are r²SCAN's. In, Ga and Zn count as bonded to O within 2.65, 2.35 and 2.5 Å, and to H within 2.45, 2.2 and 2.25. A bond to O is broken or made if it passes that by 0.15 Å on both sides. Coordinates are in Å from the O, the vacant site, the H or the middle of two H.", "film's_making": "The film is modelled by 8 cubic, periodic and stoichiometric cells of 168 atoms, with no surface and no hydrogen of their own. A learned potential cooled each from a melt, at 3 K/ps from 1,900 to 700 K, at no pressure. r²SCAN relaxed the cells to zero pressure, though a cube keeps a shear stress of about 1 GPa, and aged them: it put a vacancy (neutral, and +2) or a proton at each O, or a hydride beside each metal atom, relaxed, undid that and relaxed again, and kept any form that was over 0.04 eV lower with no O–O or metal–metal bond. A wider search can still find lower ones. A sputtered or ALD film isn't made so, and its structure may differ.", "known_errors": "At 34 sites r²SCAN's search was repeated with twice the effort and another seed. Of their 50 lowest barriers, 37 stayed within 0.05 eV. The rest moved by a median of 24%, and three several-fold, mostly as the defect began in another form. At the full cutoff and with opposite finite differences, 12 hops' r²SCAN prefactors moved by 0.08 of a decade (root mean square; 20%), but the harmonic approximation itself wasn't tested. Converged again in cells eight times as large, in r²SCAN at the lower cutoff, 61 barriers moved by 0.10 eV (root mean square; 12% of their mean), and most where the defect rearranges the film widely. Nine more had saddles whose filled level lay over r²SCAN's conduction edge or within 0.3 eV of it, and at least four of those ionised. Even with their electrons kept at the defect, the nine fell by 25% on average (17% in HSE06 at those structures), and two by over 75%. At the same structures, 31 r²SCAN barriers differed in VASP by 0.05 eV (root mean square; 6%). Against the RPA at the same structures, 36 barriers of defects with H were on average 12% lower in r²SCAN, and 7 to 8% in HSE06 and DD-PBE0, while HISS's scattered by 12%. For 24 of bare vacancies, the root mean square difference was 5% in HSE06 and DD-PBE0, 10% in r²SCAN and 14% in HISS.", "lab_check": "We found no measured barrier or rate that is known to be this defect's, so these values are unchecked. Models of films' anneals and transistors' drift that were built on like calculations have missed their tests against measurements.", "cell": {"atoms": "In24 Ga24 Zn24 O96", "side_Å": 12.95, "film's_density_g/cm³": 5.88}, "site": "cell 2, site 92 (In2Zn), an O that was chosen at random, apart from its cell's others", "charges": [{"charge": "0", "start": {"vacant_O_site_in_the_perfect_film": {"its_metals_(and_how_many_O_each_has)": "Zn at 1.99 Å (4 O), In at 2.03 Å (4 O), In at 2.05 Å (6 O)", "Bader_charge_e": -1.27, "electron's_potential_energy_over_the_mean_at_O_eV": 0.47}, "hydrogen_is": "two H on metals", "hydrogen": [{"nearest_O_Å": 2.243, "its_metals": "Ga at 1.53 Å (3 O)", "other_H_Å": 2.984, "Bader_charge_e": -0.37}, {"nearest_O_Å": 2.715, "its_metals": "In at 1.81 Å (3 O), In at 1.92 Å (5 O)", "other_H_Å": 2.984, "Bader_charge_e": -0.43}]}, "search": "61 relaxations at neighbouring places, 26 NEBs and 33 saddles", "ionising": "It can give electrons to the conduction band, as it becomes one H on metal and a hydroxyl. In r²SCAN the lowest such way found has its top 1.63 eV over the start. That is only an upper bound, and has no rate, since the band lies well over its true edge at this k-point.", "hops": [{"hop": "H moves among the metals", "saddles_on_the_way": 1, "H_moves_Å": [2.15, 0.28], "film's_change": {"furthest_move": "O by 1.39 Å", "move_over_0.5_Å": "1 O and 1 Zn", "bonds_broken": "1 In–O and 1 Zn–O", "bonds_made": "1 Ga–O"}, "saddle": {"its_unstable_mode_moves_most": "O", "hydrogen": [{"nearest_O_Å": 2.291, "its_metals": "Ga at 1.54 Å (3 O)", "other_H_Å": 4.644, "Bader_charge_e": -0.34}, {"nearest_O_Å": 2.653, "its_metals": "In at 1.81 Å (4 O), In at 1.91 Å (5 O)", "other_H_Å": 4.644, "Bader_charge_e": -0.43}], "moving_O's_metals": "Ga at 1.80 Å (4 O), Ga at 1.81 Å (4 O)", "atoms_within_3.5_Å_of_the_moving_O_xyz": "O 0.00 0.00 0.00; Ga 0.71 0.58 1.55; Ga -0.66 -1.62 -0.47; H -0.06 2.20 -0.64; O 0.81 -2.05 -1.61; In 2.44 -0.75 -1.17; O 1.44 -1.02 2.27; Ga -1.44 2.16 -1.35; O -1.08 -2.59 1.00; O 1.86 1.97 1.29; O -1.78 -1.55 -1.91; O 2.15 1.30 -1.69; O -0.45 0.88 2.99", "imaginary_wavenumber_cm⁻¹": 126}, "end": {"hydrogen_is": "two H on metals", "hydrogen": [{"nearest_O_Å": 2.469, "other_H_Å": 5.085, "Bader_charge_e": -0.46}, {"nearest_O_Å": 2.644, "its_metals": "In at 1.82 Å (4 O), In at 1.94 Å (5 O)", "other_H_Å": 5.085, "Bader_charge_e": -0.42}]}, "end_over_the_start_eV": {"r²SCAN": -0.19, "HSE06": -0.12, "DD-PBE0": -0.07, "HISS": 0.15, "HSE06, relaxed": -0.09}, "barrier_eV": {"r²SCAN": 0.31, "HSE06": 0.37, "DD-PBE0": 0.4, "HISS": 0.53, "HSE06, relaxed": 0.39}, "barrier's_range_across_methods": {"eV": 0.22, "percent_of_their_mean": 54}, "zero-point_change_eV": -0.04, "rates": {"100 °C": {"prefactor_THz": 17.0, "log10_of_the_rate_per_second": {"r²SCAN": 9.0, "HSE06": 8.2, "DD-PBE0": 7.9, "HISS": 6.1, "HSE06, relaxed": 7.9}, "range_in_decades": 2.9, "H's_rate_over_D's": 1.0}, "250 °C": {"prefactor_THz": 14.0, "log10_of_the_rate_per_second": {"r²SCAN": 10.2, "HSE06": 9.6, "DD-PBE0": 9.3, "HISS": 8.1, "HSE06, relaxed": 9.4}, "range_in_decades": 2.1, "H's_rate_over_D's": 1.0}, "400 °C": {"prefactor_THz": 13.0, "log10_of_the_rate_per_second": {"r²SCAN": 10.8, "HSE06": 10.4, "DD-PBE0": 10.1, "HISS": 9.2, "HSE06, relaxed": 10.2}, "range_in_decades": 1.6, "H's_rate_over_D's": 1.0}}}, {"hop": "from two H on metals to one H on metal and a hydroxyl", "saddles_on_the_way": 1, "H_moves_Å": [0.24, 2.76], "film's_change": {"furthest_move": "In by 0.42 Å"}, "saddle": {"its_unstable_mode_moves_most": "H", "hydrogen": [{"nearest_O_Å": 2.261, "its_metals": "Ga at 1.54 Å (3 O)", "other_H_Å": 4.184, "Bader_charge_e": -0.37}, {"nearest_O_Å": 1.548, "its_metals": "In at 1.91 Å (3 O), In at 2.32 Å (4 O)", "other_H_Å": 4.184, "Bader_charge_e": -0.1}], "imaginary_wavenumber_cm⁻¹": 1147}, "end": {"hydrogen_is": "one H on metal and a hydroxyl", "hydrogen": [{"nearest_O_Å": 2.161, "its_metals": "Ga at 1.52 Å (3 O)", "other_H_Å": 5.2, "Bader_charge_e": -0.35}, {"nearest_O_Å": 0.968, "next_O_Å": 2.55, "between_those_O_Å": 2.94, "nearest_O's_metals": "Ga at 1.93 Å (4 O), In at 2.13 Å (5 O)", "other_H_Å": 5.2, "Bader_charge_e": 0.58}], "trapped_electrons": {"of_the_highest_filled_level": "In with 3 O has 23% (and gains 0.66 e), In with 5 O has 16% (and gains 0.48 e)", "closest_of_those_metals": "In–In at 2.97 Å, against 3.76 in the perfect film"}}, "end_over_the_start_eV": {"r²SCAN": -0.53, "HSE06": -0.63, "DD-PBE0": -0.63, "HISS": -0.6, "HSE06, relaxed": -0.61}, "barrier_eV": {"r²SCAN": 0.95, "HSE06": 0.96, "DD-PBE0": 0.99, "HISS": 1.13, "HSE06, relaxed": 0.99}, "barrier's_range_across_methods": {"eV": 0.17, "percent_of_their_mean": 17}, "zero-point_change_eV": -0.06, "rates": {"100 °C": {"prefactor_THz": 100.0, "log10_of_the_rate_per_second": {"r²SCAN": 1.1, "HSE06": 1.0, "DD-PBE0": 0.6, "HISS": -1.2, "HSE06, relaxed": 0.7}, "range_in_decades": 2.3, "H's_rate_over_D's": 3.2}, "250 °C": {"prefactor_THz": 43.0, "log10_of_the_rate_per_second": {"r²SCAN": 4.4, "HSE06": 4.3, "DD-PBE0": 4.1, "HISS": 2.8, "HSE06, relaxed": 4.1}, "range_in_decades": 1.6, "H's_rate_over_D's": 2.1}, "400 °C": {"prefactor_THz": 31.0, "log10_of_the_rate_per_second": {"r²SCAN": 6.3, "HSE06": 6.3, "DD-PBE0": 6.1, "HISS": 5.1, "HSE06, relaxed": 6.1}, "range_in_decades": 1.3, "H's_rate_over_D's": 1.8}}}, {"hop": "from two H on metals to H₂", "saddles_on_the_way": 3, "H_moves_Å": [1.38, 1.72], "film's_change": {"furthest_move": "Zn by 1.26 Å", "move_over_0.5_Å": "1 Zn and 2 O", "bonds_broken": "1 In–O and 1 Zn–O", "bonds_made": "1 Ga–O and 2 Zn–O"}, "saddle": {"its_unstable_mode_moves_most": "H", "hydrogen": [{"nearest_O_Å": 2.313, "its_metals": "Ga at 1.73 Å (4 O)", "other_H_Å": 1.127, "Bader_charge_e": -0.35}, {"nearest_O_Å": 2.562, "its_metals": "In at 2.01 Å (3 O), In at 2.13 Å (5 O)", "other_H_Å": 1.127, "Bader_charge_e": -0.23}], "atoms_within_3.5_Å_of_the_moving_H_xyz": "H 0.00 0.00 0.00; H 0.87 0.70 0.18; In -0.42 -0.77 -1.81; In -1.63 -0.45 1.30; O 0.43 1.16 -2.24; Ga 1.78 1.56 -1.01; O -0.45 1.76 1.93; Zn -0.83 2.56 0.25; O -0.12 -0.89 2.70; Zn 0.98 0.72 2.69; O 1.49 -1.64 -1.96; Ga 2.60 -1.58 -0.53; O 3.09 0.17 -0.15; O 0.99 3.21 -0.27; O -3.06 -1.57 0.13; O 2.09 -2.59 0.89; O -3.17 1.03 0.91", "imaginary_wavenumber_cm⁻¹": 1018}, "end": {"hydrogen_is": "H₂", "hydrogen": [{"nearest_O_Å": 1.955, "its_metals": "Zn at 2.19 Å (4 O)", "other_H_Å": 0.74, "Bader_charge_e": -0.02}, {"nearest_O_Å": 2.167, "other_H_Å": 0.74, "Bader_charge_e": -0.04}], "trapped_electrons": {"of_the_highest_filled_level": "In with 3 O has 22% (and gains 0.65 e), In with 5 O has 14% (and gains 0.45 e)", "closest_of_those_metals": "In–In at 3.01 Å, against 3.76 in the perfect film"}}, "end_over_the_start_eV": {"r²SCAN": 0.34, "HSE06": 0.39, "DD-PBE0": 0.46, "HISS": 0.74, "HSE06, relaxed": 0.42}, "barrier's_range_across_methods": {"eV": 0.33, "percent_of_their_mean": 23}, "zero-point_change_eV": -0.1, "rates": {"100 °C": {"prefactor_THz": 960.0, "log10_of_the_rate_per_second": {"r²SCAN": -3.0, "HSE06": -3.9, "DD-PBE0": -4.6, "HISS": -7.5, "HSE06, relaxed": -4.2}, "range_in_decades": 4.5, "H's_rate_over_D's": 3.1}, "250 °C": {"prefactor_THz": 360.0, "log10_of_the_rate_per_second": {"r²SCAN": 1.7, "HSE06": 1.1, "DD-PBE0": 0.6, "HISS": -1.5, "HSE06, relaxed": 0.8}, "range_in_decades": 3.2, "H's_rate_over_D's": 2.2}, "400 °C": {"prefactor_THz": 230.0, "log10_of_the_rate_per_second": {"r²SCAN": 4.4, "HSE06": 3.9, "DD-PBE0": 3.5, "HISS": 1.9, "HSE06, relaxed": 3.7}, "range_in_decades": 2.5, "H's_rate_over_D's": 1.8}}}]}], "note_on_the_runs": "A run of rough relaxations has up to four, with the time of all and the steps of the longest.", "run_times": ["rough r²SCAN relaxations of a search, in our DFT code, 16 runs (169 atoms): 306 to 600 s each on 8 vCPUs (AMD EPYC, Intel Xeon).", "rough r²SCAN bands, with their saddles and descents, in our DFT code, 26 runs (169 atoms): 167 to 1,936 s each on 8 vCPUs (AMD EPYC).", "r²SCAN saddle search and single point, in our DFT code, 4 runs (169 atoms): 261 to 427 s each on 8 vCPUs (AMD EPYC).", "single points in HSE06, DD-PBE0, HISS, with the search for lower states, in our DFT code, 6 runs (169 atoms): 41 to 53 s each on one H200.", "HSE06 saddle search and single point, in our DFT code, 3 runs (169 atoms): 28 to 37 s each on one H200.", "r²SCAN relaxation and single point, in our DFT code, 3 runs (169 atoms): 228 to 405 s each on 8 vCPUs (AMD EPYC).", "HSE06 relaxation and single point, in our DFT code, 3 runs (169 atoms): 27 to 31 s each on one H200.", "the whole cell's rough r²SCAN force constants, by finite differences, in our DFT code, 4 runs (169 atoms): 174 to 255 s each on one H200."]}